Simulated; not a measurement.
{"step": "CHCC* → CH* + C2*", "face": "CoSi(100)", "method": "r²SCAN+rVV10 single points in two plane-wave PAW programs, our DFT code and VASP 6.6.1 (at 600 eV, mostly on its GW or hard potentials, with real-space projectors and from a rough start in RPBE), on a saddle and the minima on its two sides, as rev-vdW-DF2 made them from a learned potential's path. They share the slab of 96 atoms, the k-mesh and the smearing. Both values are without spin, so that they can be compared. rev-vdW-DF2 found no moment at the saddle, though r²SCAN may have a lower, magnetic state. The minima needn't be the lowest states of the reactants and products, and a star marks what is adsorbed. This tests the programs, and says nothing of the functional's own error.", "bonded": {"before": "C to 2 Co and 2 Si; C to 2 Co; C to 2 Co and 1 Si", "top": "C to 2 Co and 2 Si; C to 2 Co and 1 Si (×2)", "after": "C to 2 Co and 2 Si; C to 2 Co and 1 Si (×2)"}, "top_above_the_minimum_before_it_eV": {"our DFT code": 1.018, "VASP": 1.022, "difference": "0.004 eV, 0.4% of their mean size"}, "top_above_the_minimum_after_it_eV": {"our DFT code": 0.513, "VASP": 0.506, "difference": "0.007 eV, 1.4% of their mean size"}, "run_times": ["r²SCAN+rVV10 single point on a slab in our DFT code, with a search for lower electronic states, 3 runs (100 atoms): 182 to 568 s each on 16 vCPUs (AMD EPYC, Intel Xeon)."]}